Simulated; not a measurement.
{"property": "the segregation of a surface solute to a step, and its effect on the step's energy", "crystal": "hcp Ru", "terrace": "(0001)", "step": "the B step (close-packed, with a triangular microfacet)", "guest": "In", "series": ["Solutes at the B step (close-packed, with a triangular microfacet) on Ru(0001), by the guest", "In as a solute at steps, by the surface and its step"], "method": "Plane-wave PAW DFT in VASP 6.6.1, in r²SCAN+rVV10, PBEsol and RPBE, with the datasets Ru and In_d (made for PBE), a cutoff of 400 eV and 0.3 eV of first-order Methfessel–Paxton smearing, from which the energies are extrapolated to none. In rVV10, b is 11.95. PBEsol relaxed the atoms, keeping their symmetry, until no force passed 0.020 eV/Å, with rough real-space projectors and 5 k-points in the whole zone. Each method's energy is a single point on that structure, stretched to the method's own bulk lattice, on 9 k-points in PBEsol and as dense a mesh in the others. The runs have no spin. There is no spin–orbit, zero-point or thermal term. No reconstruction was tried, though some real faces and edges have one. The slab is a (01-19) vicinal face of 138 atoms, about 5 layers thick with its lowest 69 atoms held, whose terraces are 10.5 Å wide on average, between A and B steps in turn. It has one guest in each 8.1 Å along the steps. All sites share that cell and k-mesh, and the single points have a dipole correction.", "definitions": "The guest took the place of one Ru atom in the top layer: in the terrace's middle, in the step's edge, or in its foot, which is the lower terrace's first bare row. It was also added against the step, where the next row would begin, and in each sort of hollow in the terrace's middle. Those slabs have one more Ru atom, which is counted at the bulk metal's energy, as if it came from a kink. Deeper sites, kinks and pairs of guests weren't tried, and any of them may lie lower. The binding is the lowest energy in the terrace's middle less the lowest at the step, so a positive one means that the guest gathers at steps. The ratio of occupancies is the Boltzmann factor of that alone, for dilute guests in equilibrium. The change in the step's energy is for moving one guest from the terraces to each 8.1 Å of step. Distances are PBEsol's, with the edge and the terrace's plane taken at the unrelaxed sites, and neighbours' coordinates are along the step, across it towards the lower terrace, and up from the terrace. A change in the work function is from the clean slab's, is converged only to about 0.04 eV, and is left out where a run's density hadn't settled enough for that.", "known_errors": "This method missed our check against 30 observations of whether a guest gathers at steps, which asked it to beat always guessing steps. The sign of r²SCAN+rVV10's binding was right in 27 of the 29 that it was run on, and PBEsol's and RPBE's in 28 of 30, exactly as many as by that guess. Every wrong sign was that of a binding within about 0.06 eV of zero, and r²SCAN+rVV10's for Fe in Pt compared unlike magnetic states. The test is weak: only two of the observed guests stay on terraces, several were seen as rows and not as single atoms, and it doesn't test the binding's size. Those counts are for our usual k-mesh. On a denser one, r²SCAN+rVV10's binding of S on Cu(100) goes from just under zero to 0.02 eV, which makes that sign wrong too. The cell's size is the largest numerical error that we found. In PBEsol tests of guests on Cu, Mo and Ru, terraces about 1.5 times as wide moved the binding by 0.01 to 0.12 eV, which is 5 to 40% of those over 0.1 eV. From five to seven layers, that of Cu in Mo ranged from 0.30 to 0.35 eV. From five to eight, that of In in Cu fell from 0.13 to 0.09 eV, though on a denser k-mesh only from 0.11 to 0.10. Denser meshes moved four guests' bindings by at most 0.02 eV (17%), but that of S on a thinner slab of Cu(100) from 0.03 to 0.06 eV. For 40 guests on Cu and Ag that we chose for their sensitivity to the mesh, one 1.4 times as dense each way as our usual one moved the bindings by a median of 0.03 eV and by at most 0.05 eV, and those over 0.1 eV by 4 to 30%. On Al, a mesh 1.7 times as dense each way as our usual one moved them by up to 0.05 eV, which took that of Ag from 0.25 to 0.20 eV (20%). Relaxing in each method moved those of In and O on Cu, which have no spin, by under 0.01 eV (5%). In r²SCAN+rVV10 it lowered that of Mo in Cu, whose moment differs between methods, by 0.03 eV (19%). Randomly moved starts found no lower site in four cases.", "binding_to_the_step_eV": {"r²SCAN+rVV10": 0.21, "PBEsol": 0.26, "RPBE": 0.22}, "agreement": "The methods agree on its sign, and their range is 21% of their mean.", "energies_relative_to_that_in_the_terrace_eV": {"in the edge": {"r²SCAN+rVV10": -0.21, "PBEsol": -0.26, "RPBE": -0.22}, "in the foot": {"r²SCAN+rVV10": 1.62, "PBEsol": 1.63, "RPBE": 1.5}, "added against the step": {"r²SCAN+rVV10": 0.17, "PBEsol": 0.06, "RPBE": 0.06}, "added on the terrace": {"r²SCAN+rVV10": 0.81, "PBEsol": 0.74, "RPBE": 0.55}}, "lowest_at_the_step": {"r²SCAN+rVV10": "in the edge", "PBEsol": "in the edge", "RPBE": "in the edge"}, "check_of_the_k_mesh": "On the relaxations' mesh, which is about 1.5 times as coarse each way, PBEsol's binding changes by +31 meV (12%), and its energies relative to the terrace by up to 57 meV. The values' own mesh usually errs by much less.", "log10_of_the_ratio_of_the_best_step_site's_occupancy_to_the_best_terrace_site's": {"25 °C": {"r²SCAN+rVV10": 3.6, "PBEsol": 4.4, "RPBE": 3.7}, "200 °C": {"r²SCAN+rVV10": 2.2, "PBEsol": 2.8, "RPBE": 2.4}, "400 °C": {"r²SCAN+rVV10": 1.6, "PBEsol": 1.9, "RPBE": 1.7}}, "change_in_the_step's_energy_at_this_coverage_meV_per_ang": {"r²SCAN+rVV10": -26, "PBEsol": -32, "RPBE": -27}, "clean_A_and_B_steps_mean_energy_from_thicker_slabs_meV_per_ang": {"r²SCAN+rVV10": 229, "PBEsol": 230, "RPBE": 187}, "sites": [{"site": 1, "place": "in the terrace", "nearest_atoms": "6 Ru of the terrace at 2.81 to 2.82 Å and 3 Ru beneath the surface at 3.01 to 3.02 Å", "above_the_terrace's_plane_ang": 0.45, "energy_relative_to_that_in_the_terrace_eV": {"r²SCAN+rVV10": 0.0, "PBEsol": 0.0, "RPBE": 0.0}, "neighbours_from_the_guest_ang": ["Ru 1.37 2.40 -0.53", "Ru -1.37 2.40 -0.53", "Ru 1.39 -2.41 -0.49", "Ru 2.78 -0.02 -0.50", "Ru -1.39 -2.41 -0.49", "Ru -2.78 -0.02 -0.50", "Ru 0.00 -1.56 -2.58", "Ru 1.34 0.76 -2.60", "Ru -1.34 0.76 -2.60"]}, {"site": 2, "place": "in the edge", "nearest_atoms": "2 Ru of the edge at 2.79 Å, 2 Ru of the foot at 2.84 Å, 2 Ru of the terrace at 2.87 Å and 1 Ru beneath the surface at 2.92 Å", "beyond_the_edge_ang": 0.1, "above_the_edge_ang": 0.25, "energy_relative_to_that_in_the_terrace_eV": {"r²SCAN+rVV10": -0.21, "PBEsol": -0.26, "RPBE": -0.22}, "neighbours_from_the_guest_ang": ["Ru 2.76 -0.20 -0.36", "Ru -2.76 -0.20 -0.36", "Ru 1.34 0.71 -2.39", "Ru -1.34 0.71 -2.39", "Ru 1.37 -2.50 -0.32", "Ru -1.37 -2.50 -0.32", "Ru 0.00 -1.66 -2.41"]}, {"site": 3, "place": "in the foot", "nearest_atoms": "2 Ru of the edge at 2.68 Å, 2 Ru of the terrace at 2.72 Å, 2 Ru of the foot at 2.76 Å and 5 Ru beneath the surface at 2.78 to 2.90 Å", "beyond_the_edge_ang": 0.95, "above_the_edge_ang": -1.88, "energy_relative_to_that_in_the_terrace_eV": {"r²SCAN+rVV10": 1.62, "PBEsol": 1.63, "RPBE": 1.5}, "neighbours_from_the_guest_ang": ["Ru -1.43 -1.19 1.92", "Ru 1.43 -1.19 1.92", "Ru -1.42 2.30 -0.27", "Ru 1.42 2.30 -0.27", "Ru 2.76 -0.15 -0.17", "Ru -2.76 -0.15 -0.17", "Ru 0.00 1.41 -2.40", "Ru -1.35 -0.94 -2.38", "Ru 1.35 -0.94 -2.38", "Ru -1.36 -2.56 -0.22", "Ru 1.36 -2.56 -0.22"]}, {"site": 4, "place": "added against the step", "nearest_atoms": "2 Ru of the terrace at 2.79 Å, 1 Ru of the foot at 2.80 Å and 2 Ru of the edge at 2.83 Å", "beyond_the_edge_ang": 2.37, "above_the_edge_ang": 0.14, "energy_relative_to_that_in_the_terrace_eV": {"r²SCAN+rVV10": 0.17, "PBEsol": 0.06, "RPBE": 0.06}, "neighbours_from_the_guest_ang": ["Ru 1.38 0.77 -2.29", "Ru -1.38 0.77 -2.29", "Ru 0.00 -1.61 -2.29", "Ru 1.36 -2.47 -0.21", "Ru -1.36 -2.47 -0.21"]}, {"site": 5, "place": "added on the terrace, in an hcp hollow", "nearest_atoms": "3 Ru of the terrace at 2.75 Å", "above_the_terrace's_plane_ang": 2.19, "energy_relative_to_that_in_the_terrace_eV": {"r²SCAN+rVV10": 0.81, "PBEsol": 0.74, "RPBE": 0.55}, "change_in_the_work_function_eV": {"PBEsol": -0.18}, "neighbours_from_the_guest_ang": ["Ru 0.00 -1.60 -2.23", "Ru 1.39 0.80 -2.24", "Ru -1.39 0.80 -2.24"]}, {"site": 6, "place": "added on the terrace, in an fcc hollow", "nearest_atoms": "3 Ru of the terrace at 2.77 Å", "above_the_terrace's_plane_ang": 2.22, "energy_above_this_place's_lowest_in_the_relaxations_eV": {"PBEsol": 0.06}}], "clean_slab_in_PBEsol": {"work_function_eV": 4.86, "atom_of_the_terrace": {"neighbours_within_3.1_ang": 9, "filled_d_states'_centre_relative_to_the_Fermi_level_eV": -2.71}, "atom_of_the_foot": {"neighbours_within_3.1_ang": 11, "filled_d_states'_centre_relative_to_the_Fermi_level_eV": -3.09}, "atom_of_the_edge": {"neighbours_within_3.1_ang": 7, "filled_d_states'_centre_relative_to_the_Fermi_level_eV": -2.6}}, "bulk_lattices_ang": {"r²SCAN+rVV10": {"a": 2.701, "c": 4.253}, "PBEsol": {"a": 2.687, "c": 4.235}, "RPBE": {"a": 2.728, "c": 4.299}}, "run_times": ["r²SCAN+rVV10 fit of a bulk lattice, in VASP (2 atoms): 517 s on 16 vCPUs (AMD EPYC).", "PBEsol fit of a bulk lattice, in VASP (2 atoms): 189 s on 16 vCPUs (AMD EPYC).", "RPBE fit of a bulk lattice, in VASP (2 atoms): 158 s on 16 vCPUs (AMD EPYC).", "PBEsol relaxation of a slab, in VASP, 10 runs (46 to 139 atoms): 730 to 5,394 s each on 32 vCPUs (AMD EPYC, Intel Xeon).", "PBEsol single point of a slab, in VASP, 10 runs (138 to 139 atoms): 1,589 to 4,216 s each on 32 vCPUs (AMD EPYC).", "r²SCAN+rVV10 single point of a slab, in VASP, 8 runs (138 to 139 atoms): 3,014 to 5,333 s each on 32 vCPUs (AMD EPYC, Intel Xeon).", "RPBE single point of a slab, in VASP, 8 runs (138 to 139 atoms): 1,650 to 3,014 s each on 32 vCPUs (AMD EPYC, Intel Xeon)."]}